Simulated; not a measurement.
{"series": "The slip by 1/2[1 -1 0] on (1 1 1), in the shuffle set in zinc-blende CdTe, by biaxial strain", "what_changes": "the biaxial strain", "about": "These values are gathered from the members' own records, and the series may have further members that aren't given here. A pair of members is compared in the methods that have both. The methods disagree on it if two put it in opposite orders, each by more than any stated margin, and it's otherwise too close to tell if one is within that margin. Signs are counted likewise. A percentage is null where the mean size is within the margin. Agreement between methods doesn't show that they're right.", "quantities": [{"quantity": "the highest energy on the straight path, in mJ/m²", "methods_and_checks": [{"for": ["−2% of biaxial strain", "+2% of biaxial strain"], "about": "r²SCAN relaxed a member in the DFT code, with plane waves and PAW, and any other functional is a single point on that structure, scaled to its own volume but for HSE06 and TASK. The strain lies in the fault's plane, and the crystal is free along the normal. The energy of slip hasn't been checked against measurements. The effect of strain or of carriers hasn't been checked against measurements."}, {"for": ["none"], "about": "r²SCAN relaxed a member in the DFT code, with plane waves and PAW, and any other functional is a single point on that structure, scaled to its own volume but for HSE06 and TASK. The energy of slip hasn't been checked against measurements."}], "members": [{"member": "−2% of biaxial strain", "r2SCAN": 445.0, "HSE06": 476.0, "PBEsol": 417.0, "LDA": 442.0}, {"member": "none", "r2SCAN": 485.0, "HSE06": 511.0, "PBEsol": 458.0, "LDA": 487.0}, {"member": "+2% of biaxial strain", "r2SCAN": 518.0, "HSE06": 541.0, "PBEsol": 492.0, "LDA": 523.0}], "agreement": {"margin": 5.0, "all methods": {"on_each_member's_sign": {"agree": 3, "disagree": 0}, "on_each_pair's_order": {"agree": 3, "disagree": 0}}, "HSE06 against r2SCAN": {"on_each_member's_sign": {"agree": 3, "disagree": 0}, "on_each_pair's_order": {"agree": 3, "disagree": 0}, "mean_difference": 26.7, "mean_absolute_difference_as_percent_of_the_mean_size": 5.5, "mean_absolute_difference_in_changes_between_members_as_percent_of_their_mean_size": 11.0}, "PBEsol against r2SCAN": {"on_each_member's_sign": {"agree": 3, "disagree": 0}, "on_each_pair's_order": {"agree": 3, "disagree": 0}, "mean_difference": -27.0, "mean_absolute_difference_as_percent_of_the_mean_size": 5.6, "mean_absolute_difference_in_changes_between_members_as_percent_of_their_mean_size": 2.7}, "LDA against r2SCAN": {"on_each_member's_sign": {"agree": 3, "disagree": 0}, "on_each_pair's_order": {"agree": 3, "disagree": 0}, "mean_difference": 1.33, "mean_absolute_difference_as_percent_of_the_mean_size": 0.7, "mean_absolute_difference_in_changes_between_members_as_percent_of_their_mean_size": 11.0}}}, {"quantity": "the highest energy on the path that relaxes sideways, in mJ/m²", "methods_and_checks": [{"for": ["−2% of biaxial strain", "+2% of biaxial strain"], "about": "r²SCAN relaxed a member in the DFT code, with plane waves and PAW, and any other functional is a single point on that structure, scaled to its own volume but for HSE06 and TASK. The strain lies in the fault's plane, and the crystal is free along the normal. The energy of slip hasn't been checked against measurements. The effect of strain or of carriers hasn't been checked against measurements."}, {"for": ["none"], "about": "r²SCAN relaxed a member in the DFT code, with plane waves and PAW, and any other functional is a single point on that structure, scaled to its own volume but for HSE06 and TASK. The energy of slip hasn't been checked against measurements."}], "members": [{"member": "−2% of biaxial strain", "r2SCAN": 371.0, "HSE06": 415.0, "PBEsol": 348.0, "LDA": 365.0}, {"member": "none", "r2SCAN": 407.0, "HSE06": 447.0, "PBEsol": 388.0, "LDA": 408.0}, {"member": "+2% of biaxial strain", "r2SCAN": 436.0, "HSE06": 473.0, "PBEsol": 418.0, "LDA": 441.0}], "agreement": {"margin": 5.0, "all methods": {"on_each_member's_sign": {"agree": 3, "disagree": 0}, "on_each_pair's_order": {"agree": 3, "disagree": 0}}, "HSE06 against r2SCAN": {"on_each_member's_sign": {"agree": 3, "disagree": 0}, "on_each_pair's_order": {"agree": 3, "disagree": 0}, "mean_difference": 40.3, "mean_absolute_difference_as_percent_of_the_mean_size": 10.0, "mean_absolute_difference_in_changes_between_members_as_percent_of_their_mean_size": 10.8}, "PBEsol against r2SCAN": {"on_each_member's_sign": {"agree": 3, "disagree": 0}, "on_each_pair's_order": {"agree": 3, "disagree": 0}, "mean_difference": -20.0, "mean_absolute_difference_as_percent_of_the_mean_size": 4.9, "mean_absolute_difference_in_changes_between_members_as_percent_of_their_mean_size": 7.7}, "LDA against r2SCAN": {"on_each_member's_sign": {"agree": 3, "disagree": 0}, "on_each_pair's_order": {"agree": 3, "disagree": 0}, "mean_difference": 0.0, "mean_absolute_difference_as_percent_of_the_mean_size": 1.0, "mean_absolute_difference_in_changes_between_members_as_percent_of_their_mean_size": 16.9}}}]}